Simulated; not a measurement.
{"material": "I4/mcm Mo₅Ge₃(100) on I4/mmm Ba₄As₂O(001)", "family": "metals on semiconductors and insulators", "design": {"substrate": "Ba4As2O", "film": "Mo5Ge3", "fit": 1}, "method": "One abrupt interface between two stoichiometric slabs in vacuum, at 0 K, with the film strained to the substrate. Indices are on the axes of each space group's standard setting. Each crystal was relaxed beforehand in r²SCAN+rVV10 in VASP. The learned potential PET-MAD ranked its faces and endings, and with D3 chose the arrangement, and but for magnetic metals and some other magnets set the film's thinning and inner displacements and each slab's far face, which DFT holds as they are. r²SCAN+rVV10 in our DFT code (PAW, 480 eV, dipole correction) relaxed up to 6 Å on each side of the interface, and the same atoms of each slab alone, for up to three pairs of endings. The values are those of the pair with the highest work of separation less the cost of its two cuts, which is the potential's less what the bare slabs gain in DFT. Band edges are those of the unstrained bulk crystals in HSE06, plus any spin–orbit shift from r²SCAN in VASP, lined up by the atoms' potentials in each slab's middle, and followed to the interface along any field there.", "check_against_measurements": {"summary": "The barriers were compared with published measurements on 249 pairs, whatever face was measured and with a pair's two barriers related by its measured gap, and were 0.45 eV off for electrons and 0.53 for holes (root mean square), with the largest misses on wide gaps. Their differences between two substrates under one metal beat predicting none, though for electrons only narrowly without the gaps of over 5 eV, but those between two metals on one substrate didn't: they were 0.44 eV off against 0.38, though 70% of those measured at 0.2 eV or more had the right sign. The works were compared with those of 62 pairs, mostly from liquid drops on ceramics or glass and then raised by 28% (the median by which the solid metals' calculated surface energies exceed their liquids' measured surface tensions), and were 0.76 J/m² too high on average, most of all on nitrides, SiC and diamond, and their differences were worse than predicting none (1.04 against 0.54 J/m²). The dipole is unchecked. Where two metals' barriers were calculated to differ by 0.65 eV or more, the measured difference was typically a third of that, so a ranking of metals is the calculation's, and may not hold in real contacts. The 25 electron barriers that were calculated at 0.6 eV or less, with 1.5 eV or more for holes, were 0.5 eV too low on average. About a fifth of the library was added after this comparison: most of its magnets, ordered alloys and semimetals, every crystal of over 24 atoms, and those with Pr, Nd or a noble gas. Eleven electron barriers with those metals, seven of them Cr's, were then 0.77 eV off, or 0.43 without Cr on BN, which was 2.2 eV too low. Three more were stopped unfinished.", "properties": {"electron barrier": {"bar": "missed, with an error in a change of substrate of 0.63 eV, against a bar of 0.40 and 1.31 for predicting no change", "least_change_taken_as_resolved": "0.65 eV"}, "hole barrier": {"bar": "missed, with an error in a change of substrate of 0.80 eV, against a bar of 0.40 and 1.71 for predicting no change", "least_change_taken_as_resolved": "0.8 eV"}}, "failed": {"a barrier's change between two metals on one substrate": "an error of 0.44 eV, against a bar of 0.40 and 0.38 for predicting no change", "work of separation": "an error in a change of 1.04 J/m², against a bar of 0.45 and 0.54 for predicting no change"}}, "known_limit": "Against measurements of liquid metals on crystals with a gap, this method's works of separation did worse than predicting no change. They are those of ideal, clean faces, and can be many times the measured ones, above all on diamond, SiC and nitrides. Our DFT code often warns that a k-mesh, which is shifted off Γ, lacks the crystal's symmetry. For 107 bulk crystals with that warning, the HSE06 gaps were within 0.1 eV of VASP's. Its effect on the slabs is untested.", "warnings": ["Nothing tests how far the two crystals would react in time, or whether this interface could be grown. Other faces, endings or oxygen contents can give very different values."], "caution": "Some of these results are doubtful; see the notes after them.", "substrate": {"formula": "Ba4As2O", "space_group": "I4/mmm", "lattice_lengths_A": [5.136, 5.136, 17.242], "face": "(001)", "cells_in_the_ending": 1, "outer_planes_before_relaxing": "Ba, As at 0.7 Å", "on_the_relaxed_bare_face": "each element's outermost atom lies at a depth of 0.0 Å for Ba, 0.7 Å for As and 2.5 Å for O", "hse06_gap_eV": 1.13, "r2scan_rvv10_gap_without_spin_orbit_coupling_eV": 0.94, "spin_orbit_coupling_included": true, "bare_ionisation_energy_eV": 3.28, "bare_electron_affinity_eV": 2.15}, "film": {"formula": "Mo5Ge3", "space_group": "I4/mcm", "lattice_lengths_A": [9.832, 9.832, 4.953], "face": "(100)", "cells_in_the_ending": 1, "outer_planes_before_relaxing": "Mo₂, Ge₂ at 1.0 Å, Mo₂ at 1.9 Å, Mo₂Ge₂ at 2.7 Å", "on_the_relaxed_bare_face": "each element's outermost atom lies at a depth of 0.0 Å for Mo and 0.3 Å for Ge", "note": "The lattice lengths are the unstrained crystal's, and the bare levels the strained film's.", "bare_work_function_eV": 4.08}, "fit": "1 cell of Mo₅Ge₃(100) on 2 of Ba₄As₂O(001), with [001] along [010], in 52.8 Å² and 90 atoms; the film is strained by +4.5% and +3.7% in the plane and −2.3% along its normal", "values": {"electron_barrier_eV": 0.89, "hole_barrier_eV": 0.24, "work_of_separation_J_per_m2": 1.25, "shortest_distance_across_A": 2.61, "interface_dipole_eV": 1.05}, "standard_errors": {}, "definitions": {"electron_barrier_eV": "The substrate's conduction edge less the Fermi level.", "hole_barrier_eV": "The Fermi level less the substrate's valence edge.", "work_of_separation_J_per_m2": "The energy to part the interface into two relaxed slabs, with the film still strained.", "shortest_distance_across_A": "The shortest distance between an atom of the substrate and one of the film.", "interface_dipole_eV": "How far joining raises the film's levels against the substrate's, from where a common vacuum level puts them."}, "search": ["the learned potential PET-MAD, with D3's dispersion, relaxed 32 placings, and has a work of separation of 1.43 J/m² for this one", "Ba₄As₂O ends, before relaxing and in one cell of its face, in Ba, As at 0.7 Å", "Mo₅Ge₃ ends, before relaxing and in one cell of its face, in Mo₂, Ge₂ at 1.0 Å, Mo₂ at 1.9 Å, Mo₂Ge₂ at 2.7 Å"], "other_endings": [], "bonding": "shortest distance across 2.61 Å (Mo–As, the film's atom first); contacts within 1.17 times their covalent radii and 0.7 Å of both atoms' shortest: Mo–As 3.8 per nm² at 2.61–2.80 Å, Ge–Ba 7.6 per nm² at 3.21–3.72 Å, Mo–Ba 3.8 per nm² at 3.25–3.61 Å", "structure": {"cell_A": [[5.136, 0.0, 0.0], [0.0, 10.272, 0.0], [0.0, 0.0, 53.76]], "symbols": "Ba As Ba Ba O As Ba Ba As Ba Ba O As Ba Ba As Ba Ba O As Ba Ba As Ba Ba O As Ba Ba As Ba Ba O As Ba Ba As Ba Ba O As Ba Mo Mo Ge Ge Mo Mo Mo Mo Ge Ge Mo Mo Ge Ge Mo Mo Mo Mo Ge Ge Mo Mo Mo Mo Ge Ge Mo Mo Ge Ge Mo Mo Mo Mo Ge Ge Mo Mo Mo Mo Ge Ge Mo Mo Ge Ge Mo Mo", "substrate_atoms": 42, "positions_from_the_learned_potential_A": [[0.0, 0.01, 7.24], [2.56, 2.57, 7.97], [2.57, 0.0, 10.22], [5.13, 2.57, 10.22], [0.0, 0.0, 9.8], [2.57, 2.57, 12.71], [0.0, 0.0, 13.39], [2.57, 2.57, 15.97], [0.0, 0.0, 16.65], [0.0, 2.57, 18.99], [2.57, 0.0, 18.99], [2.57, 2.57, 18.99], [0.0, 0.0, 21.33], [2.57, 2.57, 22.01], [0.0, 0.0, 24.59], [2.57, 2.57, 25.27], [2.61, 0.03, 27.39], [0.02, 2.66, 27.89], [0.03, 0.05, 27.56], [2.62, 2.33, 30.15], [0.29, 10.08, 30.26], [0.0, 5.15, 7.24], [2.56, 7.7, 7.97], [2.57, 5.14, 10.22], [5.13, 7.71, 10.22], [0.0, 5.14, 9.8], [2.57, 7.7, 12.71], [0.0, 5.14, 13.39], [2.57, 7.7, 15.97], [0.0, 5.14, 16.65], [0.0, 7.7, 18.99], [2.57, 5.14, 18.99], [2.57, 7.7, 18.99], [0.0, 5.14, 21.33], [2.57, 7.7, 22.01], [0.0, 5.14, 24.59], [2.57, 7.7, 25.27], [2.55, 5.1, 27.83], [5.11, 7.64, 27.45], [5.13, 5.09, 27.24], [2.45, 7.77, 29.73], [4.76, 6.64, 31.63], [4.04, 3.04, 46.52], [1.47, 1.51, 46.52], [1.47, 4.08, 46.09], [4.04, 0.46, 46.09], [1.47, 9.8, 44.97], [4.04, 5.01, 44.97], [0.19, 2.27, 44.32], [2.75, 2.28, 44.32], [0.18, 7.41, 44.53], [2.75, 7.41, 44.53], [1.47, 5.06, 43.68], [4.03, 9.76, 43.68], [1.47, 0.56, 42.69], [4.04, 3.99, 42.69], [1.46, 8.15, 42.19], [4.04, 6.66, 42.19], [4.03, 1.42, 41.77], [1.47, 3.12, 41.77], [4.03, 9.12, 41.2], [1.47, 5.69, 41.2], [4.04, 4.65, 40.27], [1.47, 10.16, 40.27], [2.75, 7.4, 39.56], [0.18, 7.41, 39.56], [2.75, 2.27, 39.56], [0.18, 2.27, 39.57], [4.04, 10.16, 38.86], [1.47, 4.65, 38.86], [4.03, 5.69, 37.93], [1.47, 9.12, 37.93], [4.04, 3.12, 37.35], [1.45, 1.42, 37.36], [1.54, 6.64, 36.95], [3.99, 8.18, 36.95], [1.48, 4.01, 36.44], [4.02, 0.55, 36.43], [1.46, 9.74, 35.47], [4.04, 5.08, 35.45], [0.16, 2.3, 34.89], [2.73, 2.28, 34.83], [0.2, 7.41, 34.74], [2.76, 7.41, 34.53], [1.55, 4.96, 34.12], [4.01, 9.79, 34.14], [1.31, 0.58, 33.19], [4.1, 3.97, 33.14], [3.86, 1.53, 32.47], [1.44, 3.02, 32.37]], "relaxed_positions_A": [[0.0, 0.01, 7.24], [2.56, 2.57, 7.97], [2.57, 0.0, 10.22], [5.13, 2.57, 10.22], [0.0, 0.0, 9.8], [2.57, 2.57, 12.71], [0.0, 0.0, 13.39], [2.57, 2.57, 15.97], [0.0, 0.0, 16.65], [0.0, 2.57, 18.99], [2.57, 0.0, 18.99], [2.57, 2.57, 18.99], [0.0, 0.0, 21.33], [2.57, 2.57, 22.01], [0.0, 0.0, 24.59], [2.57, 2.57, 25.27], [2.6, -0.0, 27.36], [0.02, 2.66, 27.81], [0.03, 0.08, 27.52], [2.63, 2.33, 30.19], [0.23, 10.12, 30.21], [0.0, 5.15, 7.24], [2.56, 7.7, 7.97], [2.57, 5.14, 10.22], [5.13, 7.71, 10.22], [0.0, 5.14, 9.8], [2.57, 7.7, 12.71], [0.0, 5.14, 13.39], [2.57, 7.7, 15.97], [0.0, 5.14, 16.65], [0.0, 7.7, 18.99], [2.57, 5.14, 18.99], [2.57, 7.7, 18.99], [0.0, 5.14, 21.33], [2.57, 7.7, 22.01], [0.0, 5.14, 24.59], [2.57, 7.7, 25.27], [2.56, 5.13, 27.81], [5.12, 7.65, 27.43], [5.13, 5.12, 27.23], [2.47, 7.82, 29.73], [4.84, 6.7, 31.58], [4.03, 3.02, 46.55], [1.46, 1.5, 46.55], [1.46, 4.07, 46.12], [4.03, 0.45, 46.12], [1.46, 9.79, 45.0], [4.03, 5.0, 45.0], [0.18, 2.26, 44.35], [2.75, 2.26, 44.35], [0.18, 7.39, 44.56], [2.74, 7.4, 44.56], [1.46, 5.04, 43.72], [4.03, 9.75, 43.71], [1.46, 0.54, 42.72], [4.03, 3.98, 42.72], [1.46, 8.13, 42.22], [4.03, 6.65, 42.22], [4.03, 1.4, 41.8], [1.47, 3.11, 41.8], [4.03, 9.11, 41.23], [1.46, 5.67, 41.23], [4.03, 4.64, 40.3], [1.46, 10.14, 40.3], [2.74, 7.39, 39.59], [0.18, 7.39, 39.59], [2.75, 2.26, 39.59], [0.18, 2.26, 39.6], [4.03, 10.15, 38.89], [1.46, 4.64, 38.89], [4.03, 5.68, 37.96], [1.46, 9.11, 37.96], [4.02, 3.09, 37.41], [1.46, 1.42, 37.4], [1.5, 6.61, 37.02], [4.0, 8.18, 37.02], [1.46, 3.96, 36.46], [4.01, 0.56, 36.46], [1.46, 9.74, 35.52], [4.02, 5.02, 35.51], [0.16, 2.27, 34.89], [2.73, 2.26, 34.83], [0.19, 7.39, 34.77], [2.74, 7.38, 34.57], [1.51, 4.92, 34.14], [4.02, 9.8, 34.17], [1.33, 0.51, 33.19], [4.11, 4.0, 33.15], [3.87, 1.52, 32.57], [1.44, 2.98, 32.42]], "largest_force_eV_per_A": 0.06}, "notes_on_the_results": {"warnings": ["The slab of Ba₄As₂O carries a field, by which its levels are put 0.21 eV higher at the interface than in its middle. The values are less sure for that.", "The joined cell has rearranged, moving an atom of Ba in Ba₄As₂O by 1.9 Å, and another search could end elsewhere.", "The crystals have begun to react or mix, and the values include that. These atoms have lost at least half of their shortest bonds to their own crystal, and are bonded to the other: 1 Ba of Ba₄As₂O (from O to Ge)."]}, "run_times": ["structure search with the learned potential PET-MAD and D3 (90 atoms): 214 s on 16 vCPUs (AMD EPYC).", "r²SCAN+rVV10 potentials and edges of a bulk crystal in our DFT code (7 atoms): 6 s on 16 vCPUs (AMD EPYC).", "HSE06 band edges of a bulk crystal in our DFT code (7 atoms): 10 s on 16 vCPUs (AMD EPYC).", "r²SCAN+rVV10 relaxation of a slab in our DFT code, 3 runs (42 to 90 atoms): 42 to 552 s each on 16 vCPUs (AMD EPYC).", "r²SCAN+rVV10 single point of a slab in our DFT code, 3 runs (42 to 90 atoms): 54 to 582 s each on 16 vCPUs (AMD EPYC, Intel Xeon)."]}